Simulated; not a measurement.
{"formula": "Cu2MoTe4", "space_group": "I-42m", "property": "Raman spectrum", "method": {"name": "harmonic modes at Γ, from force constants by displacements in r²SCAN+rVV10, and Born charges and Raman tensors by perturbation theory in r²SCAN, with Placzek's formula for a powder's areas at 532 nm and 300 K, off resonance", "program": "The DFT code, with our own scripts for the modes, their symmetries and their areas", "known_error": "In our tests on 40 insulators, half of 110 measured Raman lines were met within 1.4%, and nine in ten within 7%."}, "notes": ["Strongest means of largest area. Widths aren't calculated, and a narrow line may stand taller.", "Only a few kinds of bond are examined in naming a mode's motion, so it may also stretch others.", "Polar modes are given at their transverse frequencies, with only the Raman area that is scattered within about 15 cm⁻¹ of those. Their longitudinal and oblique waves scatter at other frequencies, and are left out of the lines, the total and the shares.", "Copper's filled 3d levels lie too high in r²SCAN, which often makes the gap far too narrow, so the electrons' response may be several times too large.", "Stability away from Γ wasn't calculated.", "The values leave out spin–orbit coupling.", "The remaining notes are on the crystal's structure and ground state.", "r²SCAN+rVV10 puts Cu's and Ag's filled d levels too high, so such a compound's gap is typically 0.6 to 1.1 eV too narrow, and can close."], "caution": "Some of these results are doubtful; see the notes after them.", "values": {"lines_allowed_by_symmetry": 11, "strongest_line_cm-1": null, "strongest_line_percent_of_area": null, "strongest_line_efficiency_1e-9_per_cm_per_sr": null, "total_efficiency_1e-9_per_cm_per_sr": null, "lines": [{"frequency_cm-1": 63, "symmetry": "E", "area_percent_of_strongest": null, "kinetic_energy_and_motion": "Te 83%, Cu 17%"}, {"frequency_cm-1": 73, "symmetry": "B2", "area_percent_of_strongest": null, "kinetic_energy_and_motion": "Te 83%, Mo 16%"}, {"frequency_cm-1": 102, "symmetry": "A1", "area_percent_of_strongest": null, "kinetic_energy_and_motion": "Te 100%"}, {"frequency_cm-1": 110, "symmetry": "E", "area_percent_of_strongest": null, "kinetic_energy_and_motion": "Te 79%"}, {"frequency_cm-1": 136, "symmetry": "B1", "area_percent_of_strongest": null, "kinetic_energy_and_motion": "Te 100%"}, {"frequency_cm-1": 160, "symmetry": "E", "area_percent_of_strongest": null, "kinetic_energy_and_motion": "Cu 76%; stretches Cu–Te"}, {"frequency_cm-1": 179, "symmetry": "B2", "area_percent_of_strongest": null, "kinetic_energy_and_motion": "Cu 77%; stretches Cu–Te"}, {"frequency_cm-1": 183, "symmetry": "E", "area_percent_of_strongest": null, "kinetic_energy_and_motion": "Cu 72%, Te 28%; stretches Cu–Te"}, {"frequency_cm-1": 185, "symmetry": "A1", "area_percent_of_strongest": null, "kinetic_energy_and_motion": "Te 100%"}, {"frequency_cm-1": 276, "symmetry": "E", "area_percent_of_strongest": null, "kinetic_energy_and_motion": "Mo 66%, Te 27%; stretches Mo–Te"}, {"frequency_cm-1": 277, "symmetry": "B2", "area_percent_of_strongest": null, "kinetic_energy_and_motion": "Mo 60%, Te 35%; stretches Mo–Te"}], "optical_modes_by_where_symmetry_allows_them": {"Raman": "2A1 + B1", "Raman and infrared": "3B2 + 5E", "neither Raman nor infrared": "2A2"}, "mean_electronic_permittivity": 12.26}, "structure": {"cell": {"a": 5.726, "c": 11.769}, "sites": [["Cu", "4c", 0, 0.5, 0], ["Mo", "2a", 0, 0, 0], ["Te", "8i", 0.2514, 0.2514, 0.1331]], "relaxed_in": "r²SCAN+rVV10", "starting_structure": "a guess, made by putting other elements into a structure that a learned potential had relaxed, and scaling its cell"}, "ground_state": {"method": "r²SCAN+rVV10", "program": "dft", "energy_above_hull_meV_per_atom": 53, "magnetic_order": "none"}, "notes_on_the_results": {"notes": ["In r²SCAN+rVV10 the least direct gap is only 0.66 eV, under our limit of 0.7 eV, below which a response of third order depends strongly on the gap, and may not be converged. So the lines' areas are unsettled, and nothing that rests on them counts as a value.", "By the unsettled areas, the line of largest area, at 185 cm⁻¹ and of symmetry A1, has an efficiency of 51708 × 10⁻⁹ per cm and steradian, and 48% of the area of all the transverse lines. Together, they have 106895 × 10⁻⁹ per cm and steradian.", "In the vibration at 185 cm⁻¹, with the largest move of an atom taken as 0.1 Å, the first-order changes of length include +0.05 Å for Cu–Te (2.56 Å long) and +0.10 Å for Mo–Te (2.57 Å long).", "With a least direct gap of only 0.66 eV in r²SCAN+rVV10, the Raman strengths are rough, and in our test a gap of 1.2 eV gave ZnO the wrong strongest line. They grow fast as a gap narrows, so any error in the gap shows in them, and a laser of 2.33 eV that is near the real gap, or above it, gives other strengths, by resonance."]}, "run_times": {"this_property": ["r²SCAN+rVV10 finite-difference Γ-point phonons with their ground state (7 atoms, 200 k-points): 50 s on 16 vCPUs (AMD EPYC).", "r²SCAN DFPT permittivity and Born charges with their ground state (7 atoms, 200 k-points, further k-points of its own for the field's response): 16 s on 16 vCPUs (AMD EPYC).", "r²SCAN DFPT Raman tensors and χ⁽²⁾ with their ground state (7 atoms, 4×4×4 k-mesh, 8×8×8 k-mesh for the density and further k-points of its own for the field's response): 3.3 min on 16 vCPUs (AMD EPYC).", "Together these used 70 vCPU-minutes."]}}